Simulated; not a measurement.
{"reaction": "Rh(MeCp)(chd) + CH3 → Rh(cyclo[C(CH2)CHCHCHCH])(chd) + CH4", "what": "Abstraction in the gas: CH3 takes H from C.", "abbreviations": {"MeCp": "methylcyclopentadienyl, C6H7", "chd": "1,3-cyclohexadiene, C6H8"}, "about": "One reaction of two uncharged molecules in the gas. The first is a precursor for atomic layer or chemical vapour deposition, a fragment of one or the product of its earlier exchanges, and the other a co-reactant, etchant, by-product or radical that it may meet. Such reactions run where doses overlap, and are only analogues of those on a surface. The reaction was listed by rule, so the same pair may react faster in another way, and its molecules may never have been made. Each is taken as a monomer, though some, such as BH3 and many of Al's, dimerise. Formulas show which atoms are joined, and no multiple bonds.", "method": {"program": "PySCF 2.15.1, in Gaussian basis sets with density fitting. Elements beyond Kr have scalar-relativistic core potentials, and lighter ones no relativity.", "search": "The learned potential OrbMol-v2 searched each molecule's shapes, conformers and spins. It sought the path from random guesses with the bonds half made, and by drawing the free molecules together, and followed each saddle down on both sides. Isomers of one complex are taken to interconvert freely.", "structures": "The lowest few forms of each molecule and the lowest path's saddles were relaxed in ωB97X-D3(BJ), in def2-TZVP with def2-SVP on C and H. So were that path's intermediates, and the reactants' complex and the deepest one where the potential binds them by over 34 kJ/mol, in one whole spin. That functional also gave the harmonic vibrations (by finite differences), the dipoles, the Mayer bond orders and the Hirshfeld charges, whose free atoms are spherical, spin-restricted Hartree–Fock ones.", "energies": "Single points on those structures in def2-TZVPD, with no counterpoise correction. ωB97M-V is the main method, and each molecule has the spin that is lowest in it. Open shells are unrestricted, and so is a singlet saddle, pair's complex or molecule with a partly filled d shell, where ωB97X-D3(BJ) finds that lower. Those states were tested for stability only in that functional, from which the others start. The d⁰ molecules of Cr, Ru and Os were tested too, unless a doubt says otherwise, but are taken as open shells only where all four functionals prefer that by 8 kJ/mol or more, since exact exchange favours it. Other singlet molecules are restricted and untested. r²SCAN has no exact exchange, and usually puts barriers too low. Spin–orbit coupling is left out, but for the levels of free O, OH and halogen atoms, which are from separate first-order PBE0 runs in our DFT code.", "thermal_terms": "Ideal gases at 1 bar, of rigid rotors with unscaled harmonic vibrations, each in one conformer. The entropy of modes under about 100 cm⁻¹ is damped by Grimme's formula. All the methods share these terms.", "rates": "Transition-state theory from the free reactants over each saddle, with Eckart's tunnelling. That is in series with their meeting, as hard spheres 5 Å across, and with the products' parting, by detailed balance with such a meeting (or for a single product, with its falling apart at kT/h). They're forward rates, in the limit of high pressure, with any complex in a steady state. An error of 10 kJ/mol changes one eightfold at 300 °C. The shared entropies' error can be tenfold too, and isn't in the spread."}, "known_errors": ["Against measurements on small molecules, ωB97M-V missed three of our five marks. Its reaction enthalpies are off by 7 kJ/mol on average (8%) in 27 cases with no transition metal, which passed, and by 20 (24%) in 14 with one, which missed. Its 16 rates of abstraction are off threefold on average, which passed. Its 12 other rates are off twentyfold, and their changes between like cases by 106%, which missed. The worst are its only two of transition metals: Ti(NMe2)4 with NH3 is ten million times too slow, for no known reason, and Fe(CO)4 with H2, which changes spin, 20,000 times too fast. Its 20 activation energies are off by 7 kJ/mol (42%), which missed. In that order CCSD(T), which lacks that Ti case, is off by 6%, 16%, elevenfold, eightfold and 21%. Four more cases have no calculated rate. Nearly all the rates are of silanes and germanes, and none is of Mo, W, Ru, Rh or Ir, nor of an exchange between centres, a silylation, an addition to an oxo or a transfer of O.", "In 47 random cases with a rate, most of them small, a separate search from other random starts gave one over ten times higher in 1 (2%), by 300,000 times, and over ten times lower in 2.", "DFT refines only the potential's lowest saddle for a stage, unless that fails. "], "molecules": {"Rh(MeCp)(chd)": {"spin": "singlet", "reacting_bonds": ["C–H 1.10 Å, order 0.96"], "charges_e": ["Rh +0.33", "C -0.11"], "dipole_D": 0.48, "symmetry_number": 1}, "CH3": {"spin": "doublet", "dipole_D": 0.0, "symmetry_number": 6}, "Rh(cyclo[C(CH2)CHCHCHCH])(chd)": {"spin": "doublet", "charges_e": ["Rh +0.33"], "dipole_D": 0.51, "symmetry_number": 1}, "CH4": {"spin": "singlet", "reacting_bonds": ["C–H 1.10 Å, order 1.00"], "dipole_D": 0.0, "symmetry_number": 12}}, "reaction_enthalpy_at_298_K_kJ_mol": {"ωB97M-V": -54.7, "PW6B95-D3(BJ)": -66.1, "PBE0-D3(BJ)": -58.8, "r²SCAN-D4": -60.1, "range": "11.4 kJ/mol, 19% of their mean size", "signs": "agree"}, "of_which_zero_point_kJ_mol": 3.4, "reaction_entropy_at_298_K_J_mol_K": -7.0, "ωB97M-V_reaction_free_energy_at_1_bar_kJ_mol": {"100 °C": -52.1, "200 °C": -51.2, "300 °C": -50.3, "400 °C": -49.3}, "paths": [{"whole_spin": "doublet", "tries": 224, "path": "The lowest found. A lower one may exist.", "stages": [{"saddle_between": "the reactants' complex and the products' complex, by descents on the potential, whose saddle is like this one", "imaginary_mode_cm-1": "1692i", "enthalpy_over_the_free_reactants_at_298_K_kJ_mol": {"ωB97M-V": 44.4, "PW6B95-D3(BJ)": 30.9, "PBE0-D3(BJ)": 27.8, "r²SCAN-D4": 27.1, "range": "17.3 kJ/mol, 53% of their mean size", "signs": "agree"}, "of_which_zero_point_kJ_mol": -2.4, "entropy_at_298_K_J_mol_K": -138.9, "parting": ["C–H 1.28 Å, order 0.58"], "forming": ["C–H 1.42 Å, order 0.48"], "charge_on_the_first_reactants_atoms_e": 0.01, "spin_on_them": 0.46, "structure_Å": "Rh 0.00 0.00 0.00; C 1.46 1.35 2.81; H 2.53 1.35 3.03; H 1.31 2.40 2.09; H 0.87 1.58 3.72; C 0.99 0.14 2.11; C 1.76 -0.68 1.23; H 2.81 -0.53 0.97; C 0.96 -1.80 0.82; H 1.28 -2.63 0.19; C -0.33 -1.66 1.41; H -1.17 -2.35 1.31; C -0.32 -0.43 2.15; H -1.15 -0.04 2.74; C 0.33 1.28 -1.62; H 1.20 1.93 -1.66; C -0.87 1.65 -0.94; H -0.96 2.61 -0.42; C -1.84 0.60 -0.84; H -2.67 0.78 -0.15; C -2.17 -0.26 -2.05; H -2.86 0.29 -2.71; H -2.72 -1.15 -1.70; C -0.89 -0.67 -2.78; H -0.79 -1.76 -2.81; H -0.91 -0.34 -3.84; C 0.33 -0.08 -2.08; H 1.29 -0.47 -2.42; C 1.19 3.59 1.34; H 0.13 3.87 1.45; H 1.47 3.28 0.33; H 1.88 4.30 1.81"}]}], "rates": {"°C": [100, 200, 300, 400], "log10_rate_constant_cm3_per_molecule_and_s": {"ωB97M-V": [-19.0, -18.0, -17.2, -16.6], "PW6B95-D3(BJ)": [-17.2, -16.5, -16.0, -15.5], "PBE0-D3(BJ)": [-16.8, -16.2, -15.7, -15.3], "r²SCAN-D4": [-16.7, -16.1, -15.6, -15.2], "range": [2.3, 1.9, 1.6, 1.4]}, "ωB97M-V_log10_chance_per_collision": [-9.8, -8.8, -8.0, -7.5], "ωB97M-V_limited_at_300_°C_by": "a saddle", "ωB97M-V_tunnelling_factor_at_the_highest_saddle": [8.8, 3.5, 2.3, 1.8]}, "run_times": ["search over shapes, conformers and spins, with the learned potential OrbMol-v2, 2 runs (27 to 28 atoms): 133 to 198 s each on 16 vCPUs (AMD EPYC).", "ωB97X-D3(BJ) relaxations and vibrations, and single points in four functionals, in PySCF, 2 runs (27 to 28 atoms): 5,480 to 8,157 s each on 8 vCPUs (AMD EPYC, Intel Xeon).", "search over shapes, conformers and spins, with the learned potential OrbMol-v2, 2 runs (4 to 5 atoms): 9 to 13 s each on 4 vCPUs (AMD EPYC, Intel Xeon).", "ωB97X-D3(BJ) relaxations and vibrations, and single points in four functionals, in PySCF, 2 runs (4 to 5 atoms): 15 to 17 s each on 4 vCPUs (AMD EPYC).", "search for a reaction's path, with the learned potential OrbMol-v2, 2 runs (32 atoms): 1,560 to 1,675 s each on 16 vCPUs (AMD EPYC).", "ωB97X-D3(BJ) saddle search and vibrations, and single points in four functionals, in PySCF (32 atoms): 3,692 s on 16 vCPUs (AMD EPYC).", "ωB97X-D3(BJ) relaxation of a complex, its vibrations, and single points in four functionals, in PySCF (32 atoms): 4,944 s on 16 vCPUs (AMD EPYC)."]}